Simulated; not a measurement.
{"formula": "La2IrAg", "space_group": "P2_1/m", "property": "orbital make-up of the electronic states", "method": {"name": "r²SCAN, with Löwdin's projections of the states", "program": "our DFT code", "known_error": "In our tests on 61 crystals, our DFT code and VASP agreed within 0.05 eV on a centre and 1 point on a share nine times in ten, but another choice of orbitals often changes a share by 10 to 60% of itself, and typically moves a centre by 0.1 eV, or by 0.3 for an early metal's d and 0.7 for a metal's p."}, "notes": ["Our DFT code projects the states on free atoms' orbitals, made orthogonal by Löwdin's method, and our own script averages over energy, so counts and shares are approximate.", "A shell's centre is the mean energy of the middle 80% of its filled states, over all its element's atoms, and its marks are the means around their 10% and 90% points. Its count includes its share of the bonds, so a formally empty shell has one too.", "Energies are from the Fermi level, and states are counted down to −12 eV, or −17 for La 5d. A shell may have gaps between its marks, so its centre is a mean and needn't be a level. Weight in a distant band can pull a mark far out, and the centre too.", "Densities of states are of both spins, and are converged to about 5%, except beside narrow peaks and in dips. Those at the Fermi level are averaged over about 0.1 eV, so beside a steep edge they take in its tail.", "The rest of the states lies in shells that aren't named, such as most elements' outer s, or in no orbital, as between the atoms. Most metals' empty p shells aren't projected on, so their neighbours' counts and shares take in part of that weight.", "The d shell of La is wide enough to take in part of the neighbours' states, so its weight in the filled states and at the Fermi level can be too high.", "The f shell of La is empty in the free atom, so its count is mixed in from other states, and its weight in the filled states and at the Fermi level depends much on the projection.", "These states are calculated without spin–orbit coupling, which would split Ir 5d."], "caution": "The crystal's structure or ground state is in some doubt; see the notes after the results.", "values": {"filled_shells": {"La 5d": {"electrons_per_atom": 2.2, "centre_eV": -2.25, "lower_mark_eV": -4.5, "upper_mark_eV": -0.3}, "La 4f": {"electrons_per_atom": 0.2, "centre_eV": -2.08, "lower_mark_eV": -3.9, "upper_mark_eV": -0.3}, "Ir 5d": {"electrons_per_atom": 8.0, "centre_eV": -2.57, "lower_mark_eV": -3.5, "upper_mark_eV": -1.8}, "Ag 4d": {"electrons_per_atom": 9.8, "centre_eV": -5.28, "lower_mark_eV": -5.8, "upper_mark_eV": -4.6}}, "states_at_the_fermi_level_per_eV_per_atom": 0.66, "mean_states_per_eV_per_atom_in_ranges_from_the_fermi_level": {"−1.5 to 0 eV": 0.39, "−0.3 to 0 eV": 0.61, "0 to 0.3 eV": 0.77, "0 to 1.5 eV": 1.0}, "shares_at_the_fermi_level_percent": {"La 5d": 63, "Ir 5d": 6, "La 4f": 5, "Ag 4d": 1, "the rest": 25}, "states_at_the_fermi_level_per_eV_per_atom_of_its_element": {"La 5d": 0.82, "La 4f": 0.069, "Ir 5d": 0.17, "Ag 4d": 0.028}}, "structure": {"cell": {"a": 6.168, "b": 4.476, "c": 8.37, "beta": 111.3}, "sites": [["La", "2e", 0.2174, 0.25, 0.1577], ["La", "2e", 0.2463, 0.25, 0.726], ["Ir", "2e", 0.6978, 0.25, 0.0427], ["Ag", "2e", 0.6538, 0.25, 0.5355]], "relaxed_in": "r²SCAN", "starting_structure": "a guess, made by putting other elements into another crystal's structure, and relaxing or resizing it with learned potentials"}, "ground_state": {"method": "r²SCAN", "program": "our DFT code", "energy_above_hull_meV_per_atom": 0, "magnetic_order": "none"}, "notes_on_the_results": {"notes": ["Within 1.5 eV of the Fermi level the density of states, per eV and atom and averaged over about 0.1 eV, is highest (1.33) at +1.45 eV. Within 1.5 eV of the Fermi level it is lowest (0.092) at −1.20 eV.", "The remaining notes are on the crystal's structure and ground state.", "Learned potentials relaxed some other structures of this formula and put them higher, and DFT didn't calculate them, so one may still be lower."]}, "run_times": {"this_property": ["Our DFT code, r²SCAN single point with density of states (8 atoms, 240 k-points, 1,620-point k-mesh for the density of states): 36 s on 16 vCPUs (AMD EPYC)."]}}